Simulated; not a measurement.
{"title": "Diffusion of Pt through ordered TiAlN₂, as an interstitial", "series": ["Guests in ordered TiAlN₂, between the sites", "Pt in conducting nitrides, between the sites"], "method": "Plane-wave PAW DFT in our DFT code, in a neutral periodic cell of the ideal crystal, of fixed size, at 0 K, with no zero-point energy or spin–orbit coupling. The learned potential PET-OMat-S 1.0 proposed starting structures, and gives none of the values. r²SCAN relaxed them with quicker settings: a 2×2×2 k-mesh, a smearing of 0.2 eV, coarser grids, larger cores for a host's late metals, and plane waves that fade out around 390 eV. r²SCAN's energies are single points at those structures, on a 6×6×6 mesh (interpolated from a coarser one) with that cutoff at 570 eV and a search for lower electronic and magnetic states, and are extrapolated from a smearing of 0.1 eV to none. PBEsol, RPBE and optB86b-vdW gave single points on the coarse mesh, with spin only where r²SCAN has moments and with those structures stretched to each one's own lattice, and take r²SCAN's correction for the mesh.", "search": "The potential found 14 forms and tried 65 paths between them. r²SCAN then made 16 relaxations, screened the saddles that could matter by single points, and made 3 climbing-image elastic bands, from bent starts. No saddle's vibrations were calculated. The search lets the guest push out a host atom that stays near, but adds no other defect to the ideal crystal. This is diffusion through the perfect lattice, while in a real film grain boundaries are often much faster.", "definitions": "The migration barrier is the highest saddle of the lowest path found on which the guest can travel without end, over the defect's lowest form. The highest saddle over the guest's own element is the solution energy plus the barrier. The guest comes from face-centred cubic Pt. A relaxation volume is by how much the defect would swell the crystal at a fixed shape (which the bulk modulus also assumes), and directions are on the conventional cell's three axes.", "known_errors": "Interstitials' barriers in compounds haven't been checked against measurements. In tests, a final mesh 1.6 times as dense moved 9 barriers by 0.01 eV on average (0.4% of their size, and 0.03 eV at most), and 21 vacancies' formation energies by 0.03 eV on average (1.4% of their size, and 0.13 eV at most). Cells of twice the size moved 14 barriers by 0.09 eV on average (3.0% of their size, and 0.39 eV at most), and 12 vacancies' formation energies by 0.07 eV on average (2.3% of their size, and 0.29 eV at most). VASP in our DFT code's place moved 7 barriers by 0.01 eV on average (0.3% of their size, and 0.02 eV at most), and 4 vacancies' formation energies by 0.01 eV on average (0.3% of their size, and 0.02 eV at most). The search can miss a lower path or form. Of 53 routes that a test searched again, twice as hard and with other potentials, 4 ended with a saddle or a resting form over 0.1 eV lower, and 2 with one that much higher, by up to 23% of the barrier. ", "host": {"name": "ordered TiAlN₂", "structure": "rock salt with its two metals in the γ-LiFeO₂ order, as a model of the random alloy", "space_group": "I4_1/amd (141)", "r²SCAN lattice constants, Å": [4.155, 4.155, 8.316], "r²SCAN bulk modulus, GPa": 278, "supercell": "128 sites, at least 11.75 Å from their images", "formation energy, eV per atom": {"r²SCAN": -1.56, "PBEsol": -1.51, "RPBE": -1.14, "optB86b-vdW": -1.54}, "r²SCAN mean Bader charges, e": {"Ti": 1.84, "Al": 2.54, "N": -2.19}}, "values": {"migration barrier, eV": {"r²SCAN": 2.13, "PBEsol": 2.0, "RPBE": 1.95, "optB86b-vdW": 2.03}, "solution energy, eV": {"r²SCAN": 9.55, "PBEsol": 9.42, "RPBE": 8.73, "optB86b-vdW": 9.26}, "highest saddle over the guest's own element, eV": {"r²SCAN": 11.68, "PBEsol": 11.41, "RPBE": 10.68, "optB86b-vdW": 11.29}, "directions": "That barrier is for travel along [1 0 0] or any equivalent.", "migration barrier in all three dimensions, eV": {"r²SCAN": 2.51, "PBEsol": 2.26, "RPBE": 2.27, "optB86b-vdW": 2.32}, "agreement": "r²SCAN, PBEsol, RPBE and optB86b-vdW put the migration barrier from 1.95 to 2.13 eV, a spread of 8% of r²SCAN's value."}, "rates": {"about": "Each is log₁₀ of a rate in s⁻¹, as ν exp(−E/kT) with that functional's energy. ν is 3.5 THz, the frequency in a sine-shaped well of the limiting hop's r²SCAN height, length and mass. That leaves out the entropy and the number of equivalent hops, which can add two or more decades, and an error of 0.1 eV is 0.75 decades at 400 °C.", "one interstitial's passages over the highest saddle": {"100 °C": {"r²SCAN": -16.2, "PBEsol": -14.5, "RPBE": -13.8, "optB86b-vdW": -14.9}, "400 °C": {"r²SCAN": -3.4, "PBEsol": -2.4, "RPBE": -2.1, "optB86b-vdW": -2.7}, "800 °C": {"r²SCAN": 2.6, "PBEsol": 3.2, "RPBE": 3.4, "optB86b-vdW": 3.0}}}, "the lowest form, in r²SCAN": {"form": "The guest lies off the sites, 1.46 Å from the nearest.", "guest's nearest atoms' distances, Å": {"N": [1.95, 1.95, 2.4, 2.41], "Al": [2.19, 2.19], "Ti": [2.42, 2.42]}, "guest's Bader charge, e": -0.71, "guest's Bader volume, Å³": 16.1, "guest's moment, μB": 0.0, "relaxation volume, Å³": 29.0, "atoms around the guest (x y z from it, Å)": "N 1.43 -0.38 -1.27; N -1.43 -0.38 1.27; Al 1.49 -0.75 1.42; Al -1.49 -0.75 -1.42; N 1.08 1.79 1.19; N -1.08 1.79 -1.19; Ti 1.14 1.77 -1.19; Ti -1.14 1.77 1.19; Ti 1.03 -2.40 -1.01; Ti -1.03 -2.40 1.01; N -1.11 -2.58 -1.21; N 1.11 -2.58 1.21; N 1.05 -0.42 3.14; N -1.05 -0.42 -3.14; N 3.23 -0.43 0.96; N -3.23 -0.43 -0.96; Ti 1.08 -0.41 -3.20; Ti -1.08 -0.41 3.20; Al 3.25 -0.42 -1.05; Al -3.25 -0.42 1.05"}, "the highest saddle, in r²SCAN": {"on a hop in which": "the guest moves 2.08 Å", "guest's nearest atoms' distances, Å": {"N": [1.88, 1.99], "Al": [2.11], "Ti": [2.2]}, "guest's Bader charge, e": -0.41, "guest's Bader volume, Å³": 14.9, "guest's moment, μB": 0.0, "relaxation volume, Å³": 29.9, "atoms around the guest (x y z from it, Å)": "N 1.37 0.00 -1.29; N -1.31 0.00 1.49; Al -1.72 0.00 -1.22; Ti 1.24 0.00 1.82; Ti 0.97 -2.07 -0.89; Ti 0.97 2.07 -0.89; N -1.26 -2.13 -0.72; N -1.26 2.13 -0.72; Al -1.20 -2.07 1.32; Al -1.20 2.07 1.32; N 0.97 -2.08 1.49; N 0.97 2.08 1.49; N -1.18 0.00 -2.91; Al 0.91 0.00 -3.03; Al 3.14 0.00 -0.82; N 3.07 0.00 1.21"}, "path": {"about": "Energies here are r²SCAN's with the quicker settings, over form A, which is the lowest with the final ones. These hops can be repeated without end, and each round advances the guest by 2.08 Å along [1 0 0] on average.", "forms": {"A": {"energy, eV": 0.0, "form": "The guest lies off the sites, 1.46 Å from the nearest."}}, "hops": [{"from": "A", "to": "A", "in which": "the guest moves 2.08 Å", "top, eV": 2.14}]}, "run_times": ["r²SCAN relaxation of the perfect supercell, in our DFT code (128 atoms): 61 s on 16 vCPUs (AMD EPYC).", "r²SCAN single points at the full cutoff, on the fine mesh with a search for lower electronic states, and on the coarse mesh, in our DFT code, 4 runs (128 to 129 atoms): 1,390 to 4,182 s each on 16 vCPUs (AMD EPYC, Intel Xeon).", "single points in PBEsol, RPBE, optB86b-vdW, in our DFT code, 2 runs (128 to 129 atoms): 119 to 1,479 s each on 8 vCPUs (AMD EPYC, Intel Xeon).", "relaxations of a reference crystal or molecule in each functional, in our DFT code, 10 runs (1 to 8 atoms): 6 to 370 s each on 8 vCPUs (AMD EPYC, Intel Xeon).", "a search for forms and paths with the learned potential PET-OMat-S 1.0, which only proposes structures, 2 runs (129 atoms): 1,373 to 1,384 s each on 8 vCPUs (AMD EPYC).", "a stretch of the search for the lowest path, which is many r²SCAN relaxations and elastic bands, in our DFT code (129 atoms): 1,947 s on 16 vCPUs (Intel Xeon)."]}